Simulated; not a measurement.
{"series": "Wet etching of Si(OH)₃–CH₂SiH₃ by HF", "what_changes": "the number of explicit waters", "about": "These values are gathered from the members' own records, and the series may have further members that aren't given here. A pair of members is compared in the methods that have both. The methods disagree on it if two put it in opposite orders, each by more than any stated margin, and it's otherwise too close to tell if one is within that margin. Signs are counted likewise. A percentage is null where the mean size is within the margin. Agreement between methods doesn't show that they're right.", "quantities": [{"quantity": "the free-energy barrier at 25 °C, in kJ/mol, as the largest rise from the separate reactants, their complex or an intermediate", "methods_and_checks": ["Each cluster is a free molecule, whose name gives the bond that breaks after a dash, or as atoms 1 and 2 of its SMILES, and one step's rate isn't a film's etch rate. The functionals' values are def2-TZVPD single points by PySCF 2.15.1, in SMD water unless another continuum is named, on B3LYP-D4's structures, which a learned potential proposed, and with B3LYP-D4's vibrations. Any CCSD(T) is Psi4 1.11's DLPNO, with MP2's correction to the basis limit and ωB97M-V's solvation. The separate reactants are the cluster alone, and the etchant with its waters, each at 1 mol/L but for water, which is pure. Every method's barrier is along the path whose top is the lowest found by ωB97M-V, though it may start from a minimum beside that path, and every method's highest free energy is on that same path, which needn't be the lowest by the other methods. These calculations missed their check against measurements. ωB97M-V's barriers are 13 kJ/mol (17%) off on average for molecules in water, and order 49 of 53 clearly different pairs rightly, but its differences are about as far off as the measured ones are large. Against films' etch rates it's 27 kJ/mol (30%) off for Si, Ge and their compounds, and 44 (54%) too low for metals' oxides. It orders only 24 of 35 clear pairs of films rightly, and wrongly makes nitride faster than silica in dilute HF, and Ge slower than Si in H₂O₂."], "members": [{"member": "no further water molecules", "note": "Associative.", "ωB97M-V": 156.1, "PBE0-D3(BJ)": 151.3, "r²SCAN-D4": 138.9, "LC-ωPBE-D3(BJ)": 157.7, "CCSD(T)": 166.0, "ωB97M-V in C-PCM": 159.4}, {"member": "1 further water molecule", "note": "Dissociative.", "ωB97M-V": 164.6, "PBE0-D3(BJ)": 157.5, "r²SCAN-D4": 144.1, "LC-ωPBE-D3(BJ)": 164.7, "CCSD(T)": 175.3, "ωB97M-V in C-PCM": 167.0}, {"member": "2 further water molecules", "note": "Dissociative.", "ωB97M-V": 160.3, "PBE0-D3(BJ)": 153.3, "r²SCAN-D4": 139.8, "LC-ωPBE-D3(BJ)": 160.7, "CCSD(T)": 170.5, "ωB97M-V in C-PCM": 164.3}, {"member": "3 further water molecules", "note": "Dissociative.", "ωB97M-V": 156.4, "PBE0-D3(BJ)": 148.8, "r²SCAN-D4": 137.4, "LC-ωPBE-D3(BJ)": 157.5, "CCSD(T)": 166.7, "ωB97M-V in C-PCM": 162.3}, {"member": "4 further water molecules", "note": "Dissociative.", "ωB97M-V": 160.2, "PBE0-D3(BJ)": 152.2, "r²SCAN-D4": 140.8, "LC-ωPBE-D3(BJ)": 160.2, "ωB97M-V in C-PCM": 163.5}, {"member": "6 further water molecules", "note": "Dissociative.", "ωB97M-V": 159.6, "PBE0-D3(BJ)": 154.3, "r²SCAN-D4": 137.6, "LC-ωPBE-D3(BJ)": 165.5, "ωB97M-V in C-PCM": 166.4}], "agreement": {"margin": 4.0, "all methods": {"on_each_member's_sign": {"agree": 6, "disagree": 0}, "on_each_pair's_order": {"agree": 2, "disagree": 0, "too_close_to_tell": 13}}, "PBE0-D3(BJ) against ωB97M-V": {"on_each_member's_sign": {"agree": 6, "disagree": 0}, "on_each_pair's_order": {"agree": 4, "disagree": 0, "too_close_to_tell": 11}, "mean_difference": -6.63, "mean_absolute_difference_as_percent_of_the_mean_size": 4.2, "mean_absolute_difference_in_changes_between_members_as_percent_of_their_mean_size": null}, "r²SCAN-D4 against ωB97M-V": {"on_each_member's_sign": {"agree": 6, "disagree": 0}, "on_each_pair's_order": {"agree": 4, "disagree": 0, "too_close_to_tell": 11}, "mean_difference": -19.8, "mean_absolute_difference_as_percent_of_the_mean_size": 12.4, "mean_absolute_difference_in_changes_between_members_as_percent_of_their_mean_size": null}, "LC-ωPBE-D3(BJ) against ωB97M-V": {"on_each_member's_sign": {"agree": 6, "disagree": 0}, "on_each_pair's_order": {"agree": 3, "disagree": 0, "too_close_to_tell": 12}, "mean_difference": 1.52, "mean_absolute_difference_as_percent_of_the_mean_size": 1.0, "mean_absolute_difference_in_changes_between_members_as_percent_of_their_mean_size": null}, "ωB97M-V in C-PCM against ωB97M-V": {"on_each_member's_sign": {"agree": 6, "disagree": 0}, "on_each_pair's_order": {"agree": 4, "disagree": 0, "too_close_to_tell": 11}, "mean_difference": 4.28, "mean_absolute_difference_as_percent_of_the_mean_size": 2.7, "mean_absolute_difference_in_changes_between_members_as_percent_of_their_mean_size": null}, "CCSD(T) against ωB97M-V": {"on_each_member's_sign": {"agree": 4, "disagree": 0}, "on_each_pair's_order": {"agree": 4, "disagree": 0, "too_close_to_tell": 2}, "mean_difference": 10.3, "mean_absolute_difference_as_percent_of_the_mean_size": 6.4, "mean_absolute_difference_in_changes_between_members_as_percent_of_their_mean_size": 8.5}}}, {"quantity": "the path's highest free energy above the separate reactants at 25 °C, in kJ/mol", "methods_and_checks": ["Each cluster is a free molecule, whose name gives the bond that breaks after a dash, or as atoms 1 and 2 of its SMILES, and one step's rate isn't a film's etch rate. The functionals' values are def2-TZVPD single points by PySCF 2.15.1, in SMD water unless another continuum is named, on B3LYP-D4's structures, which a learned potential proposed, and with B3LYP-D4's vibrations. Any CCSD(T) is Psi4 1.11's DLPNO, with MP2's correction to the basis limit and ωB97M-V's solvation. The separate reactants are the cluster alone, and the etchant with its waters, each at 1 mol/L but for water, which is pure. Every method's barrier is along the path whose top is the lowest found by ωB97M-V, though it may start from a minimum beside that path, and every method's highest free energy is on that same path, which needn't be the lowest by the other methods. These calculations missed their check against measurements. ωB97M-V's barriers are 13 kJ/mol (17%) off on average for molecules in water, and order 49 of 53 clearly different pairs rightly, but its differences are about as far off as the measured ones are large. Against films' etch rates it's 27 kJ/mol (30%) off for Si, Ge and their compounds, and 44 (54%) too low for metals' oxides. It orders only 24 of 35 clear pairs of films rightly, and wrongly makes nitride faster than silica in dilute HF, and Ge slower than Si in H₂O₂."], "members": [{"member": "no further water molecules", "ωB97M-V": 156.1, "PBE0-D3(BJ)": 151.3, "r²SCAN-D4": 138.9, "LC-ωPBE-D3(BJ)": 157.7, "CCSD(T)": 166.0, "ωB97M-V in C-PCM": 159.4}, {"member": "1 further water molecule", "ωB97M-V": 164.6, "PBE0-D3(BJ)": 157.5, "r²SCAN-D4": 144.1, "LC-ωPBE-D3(BJ)": 164.7, "CCSD(T)": 175.3, "ωB97M-V in C-PCM": 167.0}, {"member": "2 further water molecules", "ωB97M-V": 160.3, "PBE0-D3(BJ)": 153.3, "r²SCAN-D4": 139.8, "LC-ωPBE-D3(BJ)": 160.7, "CCSD(T)": 170.5, "ωB97M-V in C-PCM": 164.3}, {"member": "3 further water molecules", "ωB97M-V": 156.4, "PBE0-D3(BJ)": 148.8, "r²SCAN-D4": 137.4, "LC-ωPBE-D3(BJ)": 157.5, "CCSD(T)": 166.7, "ωB97M-V in C-PCM": 162.3}, {"member": "4 further water molecules", "ωB97M-V": 160.2, "PBE0-D3(BJ)": 152.2, "r²SCAN-D4": 140.8, "LC-ωPBE-D3(BJ)": 160.2, "ωB97M-V in C-PCM": 163.5}, {"member": "6 further water molecules", "ωB97M-V": 159.6, "PBE0-D3(BJ)": 154.3, "r²SCAN-D4": 137.6, "LC-ωPBE-D3(BJ)": 165.5, "ωB97M-V in C-PCM": 166.4}], "agreement": {"margin": 4.0, "all methods": {"on_each_member's_sign": {"agree": 6, "disagree": 0}, "on_each_pair's_order": {"agree": 2, "disagree": 0, "too_close_to_tell": 13}}, "PBE0-D3(BJ) against ωB97M-V": {"on_each_member's_sign": {"agree": 6, "disagree": 0}, "on_each_pair's_order": {"agree": 4, "disagree": 0, "too_close_to_tell": 11}, "mean_difference": -6.63, "mean_absolute_difference_as_percent_of_the_mean_size": 4.2, "mean_absolute_difference_in_changes_between_members_as_percent_of_their_mean_size": null}, "r²SCAN-D4 against ωB97M-V": {"on_each_member's_sign": {"agree": 6, "disagree": 0}, "on_each_pair's_order": {"agree": 4, "disagree": 0, "too_close_to_tell": 11}, "mean_difference": -19.8, "mean_absolute_difference_as_percent_of_the_mean_size": 12.4, "mean_absolute_difference_in_changes_between_members_as_percent_of_their_mean_size": null}, "LC-ωPBE-D3(BJ) against ωB97M-V": {"on_each_member's_sign": {"agree": 6, "disagree": 0}, "on_each_pair's_order": {"agree": 3, "disagree": 0, "too_close_to_tell": 12}, "mean_difference": 1.52, "mean_absolute_difference_as_percent_of_the_mean_size": 1.0, "mean_absolute_difference_in_changes_between_members_as_percent_of_their_mean_size": null}, "ωB97M-V in C-PCM against ωB97M-V": {"on_each_member's_sign": {"agree": 6, "disagree": 0}, "on_each_pair's_order": {"agree": 4, "disagree": 0, "too_close_to_tell": 11}, "mean_difference": 4.28, "mean_absolute_difference_as_percent_of_the_mean_size": 2.7, "mean_absolute_difference_in_changes_between_members_as_percent_of_their_mean_size": null}, "CCSD(T) against ωB97M-V": {"on_each_member's_sign": {"agree": 4, "disagree": 0}, "on_each_pair's_order": {"agree": 4, "disagree": 0, "too_close_to_tell": 2}, "mean_difference": 10.3, "mean_absolute_difference_as_percent_of_the_mean_size": 6.4, "mean_absolute_difference_in_changes_between_members_as_percent_of_their_mean_size": 8.5}}}]}